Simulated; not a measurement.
{"material": "Immm K₂PtS₂(001) on I4₁/amd TiO₂(101)", "family": "junctions of semiconductors and insulators", "design": {"substrate": "TiO2 I4_1/amd", "film": "K2PtS2", "fit": 1}, "method": "One abrupt interface between two stoichiometric slabs in vacuum, at 0 K, with the film strained to the substrate. Indices are on the axes of each space group's standard setting. Each crystal was relaxed beforehand in r²SCAN+rVV10 in VASP. The learned potential PET-MAD ranked its faces and endings, and with D3 chose the arrangement, and but for magnetic metals and some other magnets set the film's thinning and inner displacements and each slab's far face, which DFT holds as they are. r²SCAN+rVV10 in our DFT code (PAW, 480 eV, dipole correction) relaxed up to 6 Å on each side of the interface, and the same atoms of each slab alone, for up to three pairs of endings. The values are those of the pair with the highest work of separation less the cost of its two cuts, which is the potential's less what the bare slabs gain in DFT. Band edges are those of the unstrained bulk crystals in HSE06, plus any spin–orbit shift from r²SCAN in VASP, lined up by the atoms' potentials in each slab's middle, and followed to the interface along any field there.", "check_against_measurements": {"summary": "The valence offsets were compared with published measurements on 103 pairs, whatever face was measured, and the conduction offsets on 40, many of them derived from measured gaps. They were 0.91 and 0.93 eV off (root mean square). Half of the valence offsets were within 0.38 eV, but 19 missed by over 1 eV, and the worst by 3.9 eV. Sorted afterwards, those with a face that is said to be made neutral by a partly filled plane, or with a warning of a field, did no better than predicting no change, and those with a gap of over 6 eV were about 1.2 eV off. The work and the dipole are unchecked. About a fifth of the library was added after this comparison: most of its magnets, ordered alloys and semimetals, every crystal of over 24 atoms, and those with Pr, Nd or a noble gas.", "properties": {"valence offset": {"bar": "missed, with a mean error in a change of 0.92 eV, against a bar of 0.35 and 1.76 for predicting no change", "least_change_taken_as_resolved": "0.95 eV"}, "conduction offset": {"bar": "missed, with a mean error in a change of 0.70 eV, against a bar of 0.35 and 1.42 for predicting no change", "least_change_taken_as_resolved": "0.95 eV"}}}, "known_limit": "Our DFT code often warns that a k-mesh, which is shifted off Γ, lacks the crystal's symmetry. For 107 bulk crystals with that warning, the HSE06 gaps were within 0.1 eV of VASP's. Its effect on the slabs is untested.", "warnings": ["Nothing tests how far the two crystals would react in time, or whether this interface could be grown. Other faces, endings or oxygen contents can give very different values."], "caution": "Some of these results are doubtful; see the notes after them.", "substrate": {"formula": "TiO2", "space_group": "I4_1/amd", "lattice_lengths_A": [3.785, 3.785, 9.516], "face": "(101)", "cells_in_the_ending": 1, "outer_planes_before_relaxing": "O, TiO at 0.8 Å, TiO at 1.5 Å, O at 2.3 Å", "on_the_relaxed_bare_face": "each element's outermost atom lies at a depth of 0.0 Å for O and 0.8 Å for Ti", "hse06_gap_eV": 3.59, "r2scan_rvv10_gap_without_spin_orbit_coupling_eV": 2.48, "spin_orbit_coupling_included": false, "bare_ionisation_energy_eV": 8.53, "bare_electron_affinity_eV": 4.94}, "film": {"formula": "K2PtS2", "space_group": "Immm", "lattice_lengths_A": [3.61, 7.057, 9.307], "face": "(001)", "cells_in_the_ending": 1, "outer_planes_before_relaxing": "K, PtS₂ at 1.8 Å", "on_the_relaxed_bare_face": "each element's outermost atom lies at a depth of 0.0 Å for K, 1.5 Å for S and 1.5 Å for Pt", "note": "The lattice lengths are the unstrained crystal's, and the bare levels the strained film's.", "hse06_gap_eV": 2.4, "r2scan_rvv10_gap_without_spin_orbit_coupling_eV": 1.49, "spin_orbit_coupling_included": true, "bare_ionisation_energy_eV": 2.69, "bare_electron_affinity_eV": 0.29}, "fit": "3 cells of K₂PtS₂(001) on 4 of TiO₂(101), with [100] along [010], in 77.5 Å² and 219 atoms; the film is strained by +4.9% and −3.2% in the plane and +0.0% along its normal", "values": {"valence_offset_eV": 3.01, "conduction_offset_eV": 1.82, "work_of_separation_J_per_m2": 0.48, "shortest_distance_across_A": 2.63, "interface_dipole_eV": -2.83, "alignment": "staggered (type II), with the lower conduction edge in TiO₂ and the higher valence edge in K₂PtS₂"}, "standard_errors": {"valence_offset_eV": 0.2, "conduction_offset_eV": 0.2, "interface_dipole_eV": 0.2}, "definitions": {"valence_offset_eV": "The film's valence edge less the substrate's.", "conduction_offset_eV": "The film's conduction edge less the substrate's.", "work_of_separation_J_per_m2": "The energy to part the interface into two relaxed slabs, with the film still strained.", "shortest_distance_across_A": "The shortest distance between an atom of the substrate and one of the film.", "interface_dipole_eV": "How far joining raises the film's levels against the substrate's, from where a common vacuum level puts them.", "standard_errors": "Rough allowances for tied endings, a field in a slab, charge in r²SCAN's bands or a semimetal's gap on the k-mesh. They aren't statistical, and leave out the method's own error."}, "search": ["the learned potential PET-MAD, with D3's dispersion, relaxed 32 placings, and has a work of separation of 0.64 J/m² for this one", "TiO₂ ends, before relaxing and in one cell of its face, in O, TiO at 0.8 Å, TiO at 1.5 Å, O at 2.3 Å", "K₂PtS₂ ends, before relaxing and in one cell of its face, in K, PtS₂ at 1.8 Å"], "other_endings": [], "bonding": "shortest distance across 2.63 Å (K–O, the film's atom first); contacts within 1.17 times their covalent radii and 0.7 Å of both atoms' shortest: K–O 6.4 per nm² at 2.63–3.01 Å, K–Ti 1.3 per nm² at 3.26 Å", "structure": {"cell_A": [[3.785, 0.0, 0.0], [0.0, 20.483, 0.0], [0.0, 0.0, 57.6]], "symbols": "O Ti O O Ti O O Ti O O Ti O O Ti O O Ti O O Ti O O Ti O O Ti O O Ti O O Ti O O Ti O O Ti O O Ti O O Ti O O Ti O O Ti O O Ti O O Ti O O Ti O O Ti O O Ti O O Ti O O Ti O O Ti O O Ti O O Ti O O Ti O O Ti O O Ti O O Ti O O Ti O O Ti O O Ti O O Ti O O Ti O O Ti O O Ti O O Ti O O Ti O O Ti O O Ti O O Ti O O Ti O O Ti O O Ti O O Ti O O Ti O K Pt S S K K Pt S S K K Pt S S K K Pt S S K K Pt S S K K Pt S S K K Pt S S K K Pt S S K K Pt S S K K Pt S S K K Pt S S K K Pt S S K K Pt S S K K Pt S S K K Pt S S K", "substrate_atoms": 144, "positions_from_the_learned_potential_A": [[3.78, 0.95, 6.87], [3.78, 2.56, 7.73], [1.89, 3.06, 7.51], [3.78, 4.52, 8.28], [1.88, 4.89, 8.3], [3.78, 1.63, 9.24], [1.89, 4.5, 10.34], [0.0, 1.14, 11.13], [1.89, 1.54, 11.26], [3.79, 3.02, 11.81], [1.89, 3.39, 11.96], [3.79, 0.11, 12.69], [1.89, 3.05, 13.86], [1.89, 4.9, 14.6], [1.89, 0.14, 14.74], [3.79, 1.62, 15.33], [1.89, 1.99, 15.48], [1.89, 3.83, 16.21], [1.89, 1.65, 17.38], [1.89, 3.5, 18.11], [3.79, 3.86, 18.26], [3.79, 0.22, 18.85], [1.89, 0.59, 18.99], [1.89, 2.43, 19.73], [1.89, 0.25, 20.9], [1.89, 2.1, 21.63], [0.0, 2.42, 21.79], [1.9, 3.93, 22.34], [0.0, 4.34, 22.43], [1.89, 0.95, 23.29], [3.78, 3.79, 24.35], [1.89, 0.57, 25.23], [3.78, 0.93, 25.33], [1.89, 2.35, 26.17], [3.78, 2.89, 25.87], [0.02, 4.49, 26.73], [1.89, 6.07, 6.87], [1.89, 7.68, 7.73], [3.78, 8.18, 7.51], [1.89, 9.64, 8.28], [3.78, 10.01, 8.3], [1.89, 6.75, 9.24], [3.78, 9.62, 10.34], [1.9, 6.26, 11.13], [0.0, 6.66, 11.26], [1.89, 8.14, 11.81], [3.79, 8.51, 11.96], [1.89, 5.23, 12.69], [3.79, 8.17, 13.86], [3.79, 10.02, 14.6], [3.79, 5.26, 14.74], [1.89, 6.74, 15.33], [3.79, 7.11, 15.48], [3.79, 8.95, 16.21], [3.79, 6.77, 17.38], [3.79, 8.62, 18.11], [1.89, 8.99, 18.26], [1.89, 5.34, 18.85], [3.79, 5.71, 18.99], [3.79, 7.55, 19.73], [3.79, 5.38, 20.9], [3.79, 7.22, 21.63], [1.9, 7.55, 21.78], [0.0, 9.06, 22.32], [1.9, 9.45, 22.4], [0.01, 6.07, 23.28], [1.9, 8.95, 24.3], [0.02, 5.65, 25.28], [1.91, 6.02, 25.32], [0.02, 7.49, 26.08], [1.92, 7.97, 25.75], [1.9, 9.53, 26.7], [3.78, 11.19, 6.87], [3.78, 12.8, 7.73], [1.89, 13.3, 7.51], [3.78, 14.76, 8.28], [1.88, 15.13, 8.3], [3.78, 11.87, 9.24], [1.89, 14.74, 10.34], [0.0, 11.38, 11.13], [1.89, 11.78, 11.26], [3.79, 13.26, 11.81], [1.89, 13.63, 11.96], [3.79, 10.35, 12.69], [1.89, 13.29, 13.86], [1.89, 15.14, 14.6], [1.89, 10.38, 14.74], [3.79, 11.86, 15.33], [1.89, 12.23, 15.48], [1.89, 14.07, 16.21], [1.89, 11.9, 17.38], [1.89, 13.74, 18.11], [3.79, 14.11, 18.26], [3.79, 10.46, 18.85], [1.89, 10.83, 18.99], [1.89, 12.67, 19.73], [1.89, 10.5, 20.9], [1.89, 12.34, 21.63], [3.78, 12.68, 21.78], [1.89, 14.18, 22.34], [3.78, 14.57, 22.43], [1.89, 11.2, 23.29], [3.78, 14.06, 24.35], [1.89, 10.78, 25.27], [3.78, 11.14, 25.35], [1.88, 12.61, 26.09], [3.78, 13.1, 25.83], [3.76, 14.69, 26.74], [1.89, 16.31, 6.87], [1.89, 17.92, 7.73], [3.78, 18.42, 7.51], [1.89, 19.88, 8.28], [3.78, 20.26, 8.3], [1.89, 16.99, 9.24], [3.78, 19.86, 10.34], [1.9, 16.5, 11.13], [0.0, 16.9, 11.26], [1.89, 18.38, 11.81], [3.79, 18.75, 11.96], [1.89, 15.47, 12.69], [3.79, 18.42, 13.86], [3.79, 20.26, 14.6], [3.79, 15.51, 14.74], [1.89, 16.98, 15.33], [3.79, 17.35, 15.48], [3.79, 19.19, 16.21], [3.79, 17.02, 17.38], [3.79, 18.86, 18.11], [1.89, 19.23, 18.26], [1.89, 15.58, 18.85], [3.79, 15.95, 18.99], [3.79, 17.79, 19.73], [3.79, 15.62, 20.9], [3.79, 17.46, 21.63], [1.89, 17.79, 21.79], [3.78, 19.29, 22.33], [1.89, 19.69, 22.42], [3.78, 16.32, 23.31], [1.88, 19.17, 24.34], [3.77, 15.93, 25.25], [1.88, 16.26, 25.41], [3.78, 17.75, 26.06], [1.88, 18.26, 25.86], [1.89, 19.87, 26.72], [1.7, 14.79, 50.73], [1.69, 18.2, 49.21], [3.58, 16.72, 49.21], [3.59, 12.85, 49.21], [1.69, 14.79, 47.34], [3.59, 18.2, 46.32], [3.59, 14.78, 44.51], [1.7, 13.3, 44.51], [1.7, 16.27, 44.51], [3.59, 18.2, 42.72], [1.7, 14.78, 41.64], [1.7, 18.2, 39.86], [3.59, 16.71, 39.85], [3.59, 12.85, 39.86], [1.7, 14.78, 38.07], [3.59, 18.2, 36.99], [3.59, 14.78, 35.2], [1.7, 13.3, 35.2], [1.7, 16.27, 35.2], [3.6, 18.18, 33.38], [1.71, 14.78, 32.24], [1.73, 18.18, 30.55], [3.62, 16.71, 30.52], [3.58, 12.86, 30.46], [1.81, 14.84, 28.66], [1.7, 7.96, 50.73], [1.69, 11.37, 49.21], [3.58, 9.89, 49.21], [3.59, 6.02, 49.21], [1.69, 7.96, 47.34], [3.59, 11.37, 46.32], [3.59, 7.96, 44.51], [1.7, 6.47, 44.51], [1.7, 9.44, 44.51], [3.59, 11.37, 42.72], [1.7, 7.96, 41.64], [1.7, 11.37, 39.86], [3.59, 9.89, 39.85], [3.59, 6.02, 39.86], [1.7, 7.96, 38.07], [3.59, 11.37, 36.99], [3.59, 7.96, 35.2], [1.7, 6.47, 35.2], [1.7, 9.44, 35.2], [3.59, 11.41, 33.39], [1.69, 7.94, 32.34], [1.68, 11.39, 30.58], [3.57, 9.93, 30.68], [3.56, 6.01, 30.54], [1.6, 8.1, 29.01], [1.7, 1.13, 50.73], [1.69, 4.54, 49.21], [3.58, 3.07, 49.21], [3.59, 19.68, 49.21], [1.69, 1.13, 47.34], [3.59, 4.54, 46.32], [3.59, 1.13, 44.51], [1.7, 20.13, 44.51], [1.7, 2.61, 44.51], [3.59, 4.54, 42.72], [1.7, 1.13, 41.64], [1.7, 4.54, 39.86], [3.59, 3.06, 39.85], [3.59, 19.68, 39.86], [1.7, 1.13, 38.07], [3.59, 4.54, 36.99], [3.59, 1.13, 35.2], [1.7, 20.13, 35.2], [1.7, 2.61, 35.2], [3.59, 4.52, 33.34], [1.71, 1.14, 32.28], [1.68, 4.53, 30.5], [3.57, 3.06, 30.44], [3.62, 19.66, 30.58], [1.72, 0.99, 28.82]], "relaxed_positions_A": [[3.78, 0.95, 6.87], [3.78, 2.56, 7.73], [1.89, 3.06, 7.51], [3.78, 4.52, 8.28], [1.88, 4.89, 8.3], [3.78, 1.63, 9.24], [1.89, 4.5, 10.34], [0.0, 1.14, 11.13], [1.89, 1.54, 11.26], [3.79, 3.02, 11.81], [1.89, 3.39, 11.96], [3.79, 0.11, 12.69], [1.89, 3.05, 13.86], [1.89, 4.9, 14.6], [1.89, 0.14, 14.74], [3.79, 1.62, 15.33], [1.89, 1.99, 15.48], [1.89, 3.83, 16.21], [1.89, 1.65, 17.38], [1.89, 3.5, 18.11], [3.79, 3.86, 18.26], [3.79, 0.22, 18.85], [1.89, 0.59, 18.99], [1.89, 2.43, 19.73], [1.89, 0.25, 20.9], [1.89, 2.1, 21.63], [0.0, 2.44, 21.78], [1.89, 3.93, 22.35], [0.0, 4.34, 22.45], [1.89, 0.96, 23.28], [3.79, 3.81, 24.37], [1.89, 0.58, 25.23], [3.78, 0.95, 25.35], [1.89, 2.36, 26.16], [3.78, 2.91, 25.9], [0.01, 4.51, 26.73], [1.89, 6.07, 6.87], [1.89, 7.68, 7.73], [3.78, 8.18, 7.51], [1.89, 9.64, 8.28], [3.78, 10.01, 8.3], [1.89, 6.75, 9.24], [3.78, 9.62, 10.34], [1.9, 6.26, 11.13], [0.0, 6.66, 11.26], [1.89, 8.14, 11.81], [3.79, 8.51, 11.96], [1.89, 5.23, 12.69], [3.79, 8.17, 13.86], [3.79, 10.02, 14.6], [3.79, 5.26, 14.74], [1.89, 6.74, 15.33], [3.79, 7.11, 15.48], [3.79, 8.95, 16.21], [3.79, 6.77, 17.38], [3.79, 8.62, 18.11], [1.89, 8.99, 18.26], [1.89, 5.34, 18.85], [3.79, 5.71, 18.99], [3.79, 7.55, 19.73], [3.79, 5.38, 20.9], [3.79, 7.22, 21.63], [1.89, 7.56, 21.77], [0.0, 9.06, 22.33], [1.89, 9.46, 22.42], [0.01, 6.08, 23.28], [1.9, 8.95, 24.31], [0.02, 5.66, 25.27], [1.91, 6.03, 25.32], [0.02, 7.49, 26.08], [1.92, 7.98, 25.77], [1.9, 9.55, 26.7], [3.78, 11.19, 6.87], [3.78, 12.8, 7.73], [1.89, 13.3, 7.51], [3.78, 14.76, 8.28], [1.88, 15.13, 8.3], [3.78, 11.87, 9.24], [1.89, 14.74, 10.34], [0.0, 11.38, 11.13], [1.89, 11.78, 11.26], [3.79, 13.26, 11.81], [1.89, 13.63, 11.96], [3.79, 10.35, 12.69], [1.89, 13.29, 13.86], [1.89, 15.14, 14.6], [1.89, 10.38, 14.74], [3.79, 11.86, 15.33], [1.89, 12.23, 15.48], [1.89, 14.07, 16.21], [1.89, 11.9, 17.38], [1.89, 13.74, 18.11], [3.79, 14.11, 18.26], [3.79, 10.46, 18.85], [1.89, 10.83, 18.99], [1.89, 12.67, 19.73], [1.89, 10.5, 20.9], [1.89, 12.34, 21.63], [3.78, 12.69, 21.77], [1.89, 14.18, 22.34], [3.78, 14.57, 22.45], [1.89, 11.21, 23.28], [3.78, 14.06, 24.36], [1.88, 10.79, 25.28], [3.78, 11.15, 25.35], [1.88, 12.62, 26.08], [3.77, 13.12, 25.86], [3.76, 14.71, 26.75], [1.89, 16.31, 6.87], [1.89, 17.92, 7.73], [3.78, 18.42, 7.51], [1.89, 19.88, 8.28], [3.78, 20.26, 8.3], [1.89, 16.99, 9.24], [3.78, 19.86, 10.34], [1.9, 16.5, 11.13], [0.0, 16.9, 11.26], [1.89, 18.38, 11.81], [3.79, 18.75, 11.96], [1.89, 15.47, 12.69], [3.79, 18.42, 13.86], [3.79, 20.26, 14.6], [3.79, 15.51, 14.74], [1.89, 16.98, 15.33], [3.79, 17.35, 15.48], [3.79, 19.19, 16.21], [3.79, 17.02, 17.38], [3.79, 18.86, 18.11], [1.89, 19.23, 18.26], [1.89, 15.58, 18.85], [3.79, 15.95, 18.99], [3.79, 17.79, 19.73], [3.79, 15.62, 20.9], [3.79, 17.46, 21.63], [1.89, 17.8, 21.78], [3.78, 19.29, 22.34], [1.89, 19.69, 22.44], [3.78, 16.32, 23.3], [1.89, 19.19, 24.37], [3.77, 15.94, 25.25], [1.88, 16.28, 25.42], [3.77, 17.76, 26.06], [1.88, 18.28, 25.9], [1.89, 19.89, 26.73], [1.7, 14.8, 50.7], [1.7, 18.21, 49.18], [3.59, 16.73, 49.18], [3.59, 12.86, 49.17], [1.7, 14.8, 47.31], [3.59, 18.21, 46.29], [3.59, 14.8, 44.48], [1.7, 13.31, 44.48], [1.7, 16.28, 44.48], [3.59, 18.21, 42.69], [1.7, 14.8, 41.61], [1.7, 18.21, 39.83], [3.59, 16.73, 39.82], [3.59, 12.86, 39.83], [1.7, 14.8, 38.04], [3.59, 18.21, 36.96], [3.59, 14.8, 35.17], [1.7, 13.31, 35.17], [1.7, 16.28, 35.17], [3.6, 18.19, 33.39], [1.71, 14.79, 32.26], [1.73, 18.2, 30.53], [3.63, 16.73, 30.49], [3.59, 12.87, 30.42], [1.81, 14.87, 28.66], [1.7, 7.97, 50.7], [1.7, 11.38, 49.18], [3.59, 9.91, 49.18], [3.59, 6.03, 49.17], [1.7, 7.97, 47.31], [3.59, 11.38, 46.29], [3.59, 7.97, 44.48], [1.7, 6.49, 44.48], [1.7, 9.45, 44.48], [3.59, 11.38, 42.69], [1.7, 7.97, 41.61], [1.7, 11.38, 39.83], [3.59, 9.9, 39.82], [3.59, 6.04, 39.83], [1.7, 7.97, 38.04], [3.59, 11.38, 36.96], [3.59, 7.97, 35.17], [1.7, 6.49, 35.17], [1.7, 9.45, 35.17], [3.59, 11.42, 33.41], [1.69, 7.95, 32.36], [1.69, 11.41, 30.55], [3.58, 9.95, 30.67], [3.57, 6.02, 30.53], [1.61, 8.13, 29.02], [1.7, 1.14, 50.7], [1.7, 4.56, 49.18], [3.59, 3.08, 49.18], [3.59, 19.69, 49.17], [1.7, 1.14, 47.31], [3.59, 4.56, 46.29], [3.59, 1.14, 44.48], [1.7, 20.14, 44.48], [1.7, 2.62, 44.48], [3.59, 4.55, 42.69], [1.7, 1.14, 41.61], [1.7, 4.55, 39.83], [3.59, 3.07, 39.82], [3.59, 19.69, 39.83], [1.7, 1.14, 38.04], [3.59, 4.55, 36.96], [3.59, 1.14, 35.17], [1.7, 20.14, 35.17], [1.7, 2.62, 35.17], [3.59, 4.53, 33.35], [1.71, 1.16, 32.3], [1.68, 4.55, 30.47], [3.58, 3.08, 30.4], [3.62, 19.66, 30.58], [1.72, 0.99, 28.83]], "largest_force_eV_per_A": 0.019}, "notes_on_the_results": {"warnings": ["The slab of TiO₂ carries a field, by which its levels are put 0.21 eV lower at the interface than in its middle. The values are less sure for that.", "The slab of K₂PtS₂ carries a field, by which its levels are put 0.15 eV higher at the interface than in its middle. The values are less sure for that.", "In r²SCAN's narrower gaps the two crystals' bands overlap, so charge that passes between them may make the offsets too small."]}, "run_times": ["structure search with the learned potential PET-MAD and D3 (219 atoms): 613 s on 16 vCPUs (AMD EPYC).", "r²SCAN+rVV10 potentials and edges of a bulk crystal in our DFT code, 2 runs (5 to 6 atoms): 7 to 10 s each on 16 vCPUs (Intel Xeon).", "HSE06 band edges of a bulk crystal in our DFT code, 2 runs (5 to 6 atoms): 8 to 16 s each on 16 vCPUs (AMD EPYC, Intel Xeon).", "r²SCAN+rVV10 relaxation of a slab in our DFT code, 3 runs (75 to 219 atoms): 66 to 1,537 s each on 16 vCPUs (AMD EPYC, Intel Xeon).", "r²SCAN+rVV10 single point of a slab in our DFT code (219 atoms): 241 s on 60 vCPUs (Intel Xeon).", "r²SCAN+rVV10 single point of a slab in our DFT code, 2 runs (75 to 144 atoms): 53 to 67 s each on 16 vCPUs (AMD EPYC, Intel Xeon)."]}